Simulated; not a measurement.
{"property": "energy of slip along a plane", "host": "BAs", "host_structure": "zinc-blende", "slip": "slip by 1/6[1 1 -2] on (1 1 1), in the glide set", "condition": "10×10²⁰ free electrons per cm³", "series": ["The slip by 1/6[1 1 -2] on (1 1 1), in the glide set in zinc-blende BAs, by free carriers"], "definition": "It's the generalised stacking-fault energy: the excess over the perfect crystal, for each unit of area, as the crystal above a plane slips on that below. Its highest value is the unstable fault energy, and isn't a dislocation's Peierls barrier. On the straight path the atoms and the cell relax only along the normal. No atom relaxes along the vector, and the plane keeps its smallest cell, so a lower route may exist. The carriers have a uniform background of opposite charge in place of dopants, in the neutral crystal's lattice. The smearing weakens their binding, and a deep level can draw only on the carriers of this short cell.", "method": "r²SCAN, with plane waves and PAW, in a leaning periodic cell of 16 atoms with no vacuum, and one slip plane in its 22 Å. The learned potential PET-MAD mapped 77 shifts, up to 0.7 Å to either side of the straight path, in the unstrained neutral crystal. It found no route over 4% lower, and r²SCAN's top fell by under 2% when it was shaken and freed sideways. The plane waves faded out smoothly about a cutoff of 390 eV, with Gaussian smearing of 0.1 eV, and energies are taken to zero width. It was relaxed on 11×11×1 k-points, and its energy is on 24×24×2. The DFT code's search for lower electronic states ran on each final structure, and included magnetic ones. HSE06, PBEsol and LDA repeated the highest points and the end as single points on r²SCAN's structures, at 300, 300 and 300 eV. The structures were scaled by 0.997 for PBEsol and 0.989 for LDA, which brings the pure host to that functional's own volume. HSE06 took the coarser mesh, and its energies add r²SCAN's change from that to the finer one. There is no spin–orbit coupling, and no vibration or temperature. Neighbours are listed out to 2.53 Å, or to 1.22 times the nearest one's distance if that is more.", "known_errors": "The energy of slip hasn't been checked against measurements. Cells half as long again moved six curves' tops by 0.3% on average. A search on a wider grid, with about four times the points, found no lower unbroken path for any of 20 curves drawn at random. The effect of strain or of carriers hasn't been checked against measurements.", "geometry_r2SCAN": {"vector_in_the_printed_cells_ang": [1.692, 0.977, 0.0], "its_length_ang": 1.953, "gap_between_the_atomic_planes_ang": 0.691}, "straight_path": {"highest_energy_mJ_per_m2": {"r2SCAN": 2441, "HSE06": 2556, "PBEsol": 2350, "LDA": 2416}, "agreement": "The methods agree on the sign. They span 206, or 8% of their mean size.", "its_share_of_the_vector": 0.5, "steepest_slope_r2SCAN_GPa": 43.03, "curve_r2SCAN": {"share_of_the_vector": [0.1, 0.2, 0.3, 0.4, 0.5, 0.6, 0.7, 0.8, 0.9, 1.0], "energy_mJ_per_m2": [373, 1168, 1882, 2310, 2441, 2299, 1891, 1216, 441, 74.7], "restoring_stress_GPa": [34.15, 42.26, 29.8, 14.14, -0.42, -14.14, -28.0, -40.33, -33.56, 0.0], "expansion_along_the_normal_ang": [0.04, 0.09, 0.14, 0.18, 0.19, 0.17, 0.14, 0.09, 0.05, 0.04], "shortest_distance_across_the_plane_ang": ["As–B 2.00", "As–B 1.96", "As–B 1.94", "As–B 1.93", "As–B 1.93", "As–B 1.93", "As–B 1.94", "As–B 1.96", "As–B 2.00", "As–B 2.07"]}, "at_the_highest_point_r2SCAN": {"on_the_coarser_mesh_mJ_per_m2": 2433, "nearest_inequivalent_atoms": [{"element": "As", "height_ang": -3.21, "neighbours_ang": "4 B at 2.073", "bader_charge_e": -0.2}, {"element": "B", "height_ang": -2.51, "neighbours_ang": "1 As at 2.046, 3 As at 2.073", "bader_charge_e": 0.24}, {"element": "As", "height_ang": -0.46, "neighbours_ang": "2 B at 1.930, 1 B at 2.046", "bader_charge_e": -0.42}, {"element": "B", "height_ang": 0.46, "neighbours_ang": "2 As at 1.930, 1 As at 2.022", "bader_charge_e": 0.32}, {"element": "As", "height_ang": 2.49, "neighbours_ang": "1 B at 2.022, 3 B at 2.074", "bader_charge_e": -0.21}, {"element": "B", "height_ang": 3.18, "neighbours_ang": "4 As at 2.074", "bader_charge_e": 0.2}], "cell_ang": [[3.383, 0.0, 0.0], [1.692, 2.93, 0.0], [-0.846, -0.488, 22.286]], "atoms_ang": ["B 1.692 0.977 0.300", "As 1.692 0.977 2.374", "B 3.383 1.953 3.065", "As 3.383 1.953 5.138", "B 0.000 0.000 5.831", "As 0.000 0.000 7.905", "B 1.692 0.977 8.599", "As 1.692 0.977 10.645", "B 4.229 2.442 11.575", "As 4.229 2.442 13.597", "B 0.846 0.488 14.294", "As 0.846 0.488 16.367", "B 2.537 1.465 17.060", "As 2.537 1.465 19.132", "B 4.229 2.442 19.823", "As 4.229 2.442 21.896"]}}, "energy_at_the_straight_path's_end_mJ_per_m2": {"r2SCAN": 74.7, "HSE06": 70.2, "PBEsol": 46.9, "LDA": 49.1}, "perfect_crystal_r2SCAN": {"space_group": "F-43m (216)", "unstrained_cell_to_which_the_indices_refer": {"a_ang": 4.785, "b_ang": 4.785, "c_ang": 4.785, "alpha": 90.0, "beta": 90.0, "gamma": 90.0}, "bulk_modulus_at_fixed_shape_and_sites_GPa": 141, "unstrained_gap_eV": 1.38, "atoms": [{"element": "B", "neighbours_ang": "4 As at 2.072", "bader_charge_e": 0.2}, {"element": "As", "neighbours_ang": "4 B at 2.072", "bader_charge_e": -0.22}]}, "run_times": ["r²SCAN relaxation of the perfect crystal, in the DFT code (2 atoms): 7 s on 8 vCPUs (AMD EPYC).", "a search of paths of slip on the learned potential PET-MAD (10 atoms): 24 s on 16 vCPUs (AMD EPYC).", "r²SCAN single points of the perfect crystal, in the DFT code (16 atoms): 399 s on 8 vCPUs (Intel Xeon).", "r²SCAN relaxations and single points along a slip, in the DFT code, 2 runs (16 atoms): 347 to 1,409 s each on 16 vCPUs (AMD EPYC 9755).", "HSE06 single points on r²SCAN's structures, in the DFT code (16 atoms): 336 s on 16 vCPUs (AMD EPYC 9755).", "PBEsol search for the perfect crystal's volume, in the DFT code (2 atoms): 7 s on 8 vCPUs (AMD EPYC).", "PBEsol single points on r²SCAN's structures, in the DFT code (16 atoms): 133 s on 16 vCPUs (Intel Xeon Platinum 8488C).", "LDA search for the perfect crystal's volume, in the DFT code (2 atoms): 5 s on 8 vCPUs (Intel Xeon).", "LDA single points on r²SCAN's structures, in the DFT code (16 atoms): 105 s on 16 vCPUs (AMD EPYC 9755)."]}